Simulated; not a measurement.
{"formula": "Y3TaO7", "space_group": "P-1", "property": "effective masses", "method": {"name": "r²SCAN without spin–orbit coupling or phonons, as the bare bands' conductivity masses, averaged over each edge's carriers at 300 K", "program": "The DFT code and BoltzTraP2 26.3.1", "known_error": "We have no test on bands as narrow as its holes', whose masses depend strongly on the functional, and whose real carriers often hop as small polarons, while in our tests the electrons' masses of 12 semiconductors were 8% off HSE06's."}, "notes": ["A carrier's mass is the harmonic mean over directions.", "The distance to the next band is the least at one k-point, among the states within 0.1 eV of the edge.", "Spin–orbit coupling on its heavy atoms can change the masses markedly.", "Values are capped at 50 mₑ. A heavier mass is only rough, and the interpolation's noise can make it far too light.", "Coordinates of k are in the reciprocal axes of the conventional cell.", "The remaining notes are on the crystal's structure and ground state.", "In a wide-gap oxide of Ti, V, Nb, Ta, Mo or W, the gap in r²SCAN is typically 0 to 15% below the measured edge of absorption, by our tests."], "values": {"electron_mass_mₑ": 2.0, "electron_masses_by_direction_mₑ": {"at 5° from c": 0.98, "at 8° from the normal to the ac plane": 2.3, "at 2° from the normal to the bc plane": "over 50"}, "electron_density_of_states_mass_mₑ": 3.4, "effective_density_of_conduction_states_at_300_K_per_cm3": 1.6e+20, "conduction_bottom_at": "zone-boundary point k = (0.5, 0, 0)", "distance_to_the_next_conduction_band_eV": 0.14, "hole_mass_mₑ": 3.7, "hole_masses_by_direction_mₑ": {"at 19° from b": 1.8, "at 13° from c": 6.0, "at 19° from the normal to the bc plane": 11}, "hole_density_of_states_mass_mₑ": 5.7, "effective_density_of_valence_states_at_300_K_per_cm3": 3.4e+20, "valence_top_at": "Γ", "distance_to_the_next_valence_band_eV": 0.01}, "structure": {"cell": {"a": 6.335, "b": 6.447, "c": 7.539, "alpha": 73.19, "beta": 89.79, "gamma": 82.39}, "sites": [["Y", "2i", 0.2633, 0.4634, 0.3838], ["Y", "2i", 0.2643, 0.4576, 0.8904], ["Y", "2i", 0.4555, 0.9927, 0.75], ["Ta", "1a", 0, 0, 0], ["Ta", "1b", 0, 0, 0.5], ["O", "2i", 0.0751, 0.6689, 0.1045], ["O", "2i", 0.079, 0.6768, 0.5542], ["O", "2i", 0.0863, 0.9599, 0.7607], ["O", "2i", 0.2906, 0.068, 0.0174], ["O", "2i", 0.2911, 0.0704, 0.4492], ["O", "2i", 0.443, 0.3474, 0.6647], ["O", "2i", 0.4602, 0.3612, 0.1595]], "relaxed_in": "r²SCAN", "starting_structure": "a guess, made by putting other elements into another crystal's structure, and relaxing or resizing it with learned potentials"}, "ground_state": {"method": "r²SCAN", "program": "dft", "energy_above_hull_meV_per_atom": 0, "magnetic_order": "none"}, "notes_on_the_results": {"notes": ["Electrons, whose edge lies at the zone-boundary point k = (0.5, 0, 0): 0.98 mₑ at 5° from c, 2.29 at 8° from the normal to the ac plane and 60 at 2° from the normal to the bc plane, with a harmonic mean of 2.04. Their density-of-states mass, with all bands and valleys, is 3.42 mₑ. At the edge's own wavevector, the next band lies 0.43 eV higher. Among the states within 0.1 eV of the edge, that vertical distance falls to about 0.14 eV."]}, "run_times": {"this_property": ["r²SCAN single point with band energies, 5 runs (22 atoms, 36 k-points): from 14 s (bands at 101 k-points) to 37 s (bands at 262 k-points) on 16 vCPUs, summing to 1.9 min.", "BoltzTraP2, band interpolation and Boltzmann transport (22 atoms, 8 bands, 626 irreducible k-points): 11 s on 4 vCPUs (AMD EPYC).", "Together these used 31 vCPU-minutes."]}}